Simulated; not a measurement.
{"title": "Ordered monolayers of R–NH₂ (R = 1H,1H,2H,2H-perfluorodecyl) on bare Pd(111)", "method": "Plane-wave PAW DFT in VASP 6.6.1, at 0 K with no vibrations. rev-vdW-DF2 relaxed the structures, and r²SCAN+rVV10, optB88-vdW and BEEF-vdW are single points on those. The three vdW-DFs use VASP's recommended PAW datasets at 500 eV, and r²SCAN+rVV10 harder ones at 600 eV. The single points have real-space projectors, a dipole correction and on a metal a finer mesh of k-points than the relaxations. Smearing is Gaussian, of 0.15 eV on a metal and otherwise 0.03, and energies are extrapolated to none. At each density, rigid molecules with extended chains were packed from random starts, the learned potential PET-MAD-S with D3 relaxed and varied the best of those, and DFT relaxed the lowest few. The free molecule is the lowest of up to four conformers, with its chain extended.", "known_errors": "This kind of calculation missed our marks against measured monolayers, each of which was compared at its measured density, or else at the one with the lowest energy per molecule. For 33 layers the change of work function was off by 0.5 to 0.6 eV (69 to 87%, by the functional), mostly too negative, which is about as poor as guessing one value. Only 8 of those were measured from a clean face, and there rev-vdW-DF2 was off by 0.4 eV (56%). The tilts of 22 were off by 23° (109%), mostly too large. The thicknesses of 13 were off by 18%, and the densities of 18 by 19%, both mostly too small. The energies are unchecked. A second, harder search of 55 random layers found a packing over 0.1 eV lower for 3 of them, by up to 0.3 eV (16%). It moved their changes of work function, which depend strongly on the packing, by about 0.14 eV (12%) on average, and by up to 1.6 eV. Finer k-points moved 16 layers' energies by at most 0.02 eV (0.3% on average). The layer is a perfect crystal with at most three molecules in its cell, on a flat face. So small a cell can space the heads unevenly, which overstates a layer's crowding. A real layer has disordered chains, domains and pinholes, and may rebuild the face, as thiolates do on Cu, Ag and Au by binding adatoms. The search started from the stated form of the head, with acidic protons free to move, so another form may be lower. No barrier to forming the layer, or to its falling apart, was calculated. The energies leave out the entropy that a gas loses on binding, and any solvent, so they don't by themselves say which density forms. ", "face": {"name": "bare Pd(111)", "made": "The slab was cut from the bulk crystal, with 4 atomic layers. The lowest 2 are held at the bulk's places. It keeps the lattice constants of r²SCAN+rVV10, and was relaxed again in each layer's own cell.", "caveat": "r²SCAN+rVV10 makes this slab magnetic, which is probably an artefact of the functional, and an adsorbate that quenches its moments pays for that. The values here are with no spin."}, "molecule": {"formula": "C₁₀H₆F₁₇N", "smiles": "NCCC(F)(F)C(F)(F)C(F)(F)C(F)(F)C(F)(F)C(F)(F)C(F)(F)C(F)(F)F", "R": "1H,1H,2H,2H-perfluorodecyl"}, "equation": "R–NH₂ → RNH₂*", "notation": "* marks what is on the face, and a negative energy is downhill from the clean face and the gas. A tilt is from the face's normal, and the thickness runs from the clean face's highest atom to each molecule's highest, both other than H, and is averaged over the cell's molecules. The change of work function is that of the vacuum level over the face, against that under the slab.", "layers": [{"molecules_per_nm²": 3.81, "area_per_molecule_Å²": 26.2, "molecules_in_the_cell": 1, "k_points": "9×9", "energy_of_the_equation_per_molecule_eV": {"rev-vdW-DF2": -1.59, "r²SCAN+rVV10": -2.0, "optB88-vdW": -2.13, "BEEF-vdW": -1.34}, "energy_per_area_in_rev-vdW-DF2_eV_per_nm²": -6.1, "change_of_work_function_eV": {"rev-vdW-DF2": -1.68, "r²SCAN+rVV10": -1.67, "optB88-vdW": -1.65, "BEEF-vdW": -1.53}, "work_function_of_the_clean_slab_eV": {"rev-vdW-DF2": 5.59, "r²SCAN+rVV10": 5.35, "optB88-vdW": 5.59, "BEEF-vdW": 5.48}, "tilt_of_each_tail_degrees": [29], "thickness_Å": 14.2, "gauche_bonds_within_the_cell's_tails": 0, "each_molecule's_bonds_to_the_face_Å": ["N–Pd 2.19"], "packings_relaxed_with_the_potential": 69, "DFT's_other_packings_above_it_eV_per_molecule": [0.05, 0.07]}, {"molecules_per_nm²": 3.05, "area_per_molecule_Å²": 32.8, "molecules_in_the_cell": 1, "k_points": "6×9", "energy_of_the_equation_per_molecule_eV": {"rev-vdW-DF2": -1.63, "r²SCAN+rVV10": -2.06, "optB88-vdW": -2.14, "BEEF-vdW": -1.23}, "energy_per_area_in_rev-vdW-DF2_eV_per_nm²": -5.0, "change_of_work_function_eV": {"rev-vdW-DF2": -1.0, "r²SCAN+rVV10": -0.97, "optB88-vdW": -0.98, "BEEF-vdW": -0.88}, "work_function_of_the_clean_slab_eV": {"rev-vdW-DF2": 5.57, "r²SCAN+rVV10": 5.34, "optB88-vdW": 5.59, "BEEF-vdW": 5.48}, "tilt_of_each_tail_degrees": [46], "thickness_Å": 12.1, "gauche_bonds_within_the_cell's_tails": 0, "each_molecule's_bonds_to_the_face_Å": ["N–Pd 2.15"], "packings_relaxed_with_the_potential": 80, "DFT's_other_packings_above_it_eV_per_molecule": [0.09, 0.12]}, {"molecules_per_nm²": 2.54, "area_per_molecule_Å²": 39.3, "molecules_in_the_cell": 1, "k_points": "6×8", "energy_of_the_equation_per_molecule_eV": {"rev-vdW-DF2": -1.79, "r²SCAN+rVV10": -2.14, "optB88-vdW": -2.23, "BEEF-vdW": -1.42}, "energy_per_area_in_rev-vdW-DF2_eV_per_nm²": -4.5, "change_of_work_function_eV": {"rev-vdW-DF2": -1.31, "r²SCAN+rVV10": -1.3, "optB88-vdW": -1.3, "BEEF-vdW": -1.2}, "work_function_of_the_clean_slab_eV": {"rev-vdW-DF2": 5.57, "r²SCAN+rVV10": 5.34, "optB88-vdW": 5.58, "BEEF-vdW": 5.47}, "tilt_of_each_tail_degrees": [51], "thickness_Å": 11.2, "gauche_bonds_within_the_cell's_tails": 0, "each_molecule's_bonds_to_the_face_Å": ["N–Pd 2.14"], "packings_relaxed_with_the_potential": 80, "DFT's_other_packings_above_it_eV_per_molecule": [0.0, 0.15]}], "between_the_densities": {"molecules_per_nm²_with_the_lowest_energy_per_molecule": {"rev-vdW-DF2": 2.54, "r²SCAN+rVV10": 2.54, "optB88-vdW": 2.54, "BEEF-vdW": 2.54}, "one_density_is_within_0.05_eV_of_the_lowest_in_every_method": true, "energy_of_each_added_molecule_eV": {"from 2.54 to 3.05 per nm²": {"rev-vdW-DF2": -0.8, "r²SCAN+rVV10": -1.7, "optB88-vdW": -1.7, "BEEF-vdW": -0.3}, "from 3.05 to 3.81 per nm²": {"rev-vdW-DF2": -1.4, "r²SCAN+rVV10": -1.8, "optB88-vdW": -2.1, "BEEF-vdW": -1.8}}, "note": "An added molecule's energy is a small difference between two layers, which magnifies their errors several times."}, "structure_of_one_layer": {"molecules_per_nm²": 3.05, "cell_Å": [[-6.877, 2.382, 0.0], [-0.0, -4.765, 0.0], [0.0, 0.0, 42.0]], "atoms_Å": ["Pd -1.38 -0.79 1.00 held", "Pd 0.00 -1.59 3.25 held", "Pd -5.50 -0.01 5.53", "Pd -4.08 -0.80 7.78", "Pd -2.75 -3.18 1.00 held", "Pd -1.38 -3.97 3.25 held", "Pd -6.86 2.39 5.51", "Pd -5.46 1.59 7.76", "Pd -5.50 1.59 1.00 held", "Pd -4.13 0.79 3.25 held", "Pd -2.74 -0.01 5.49", "Pd -1.36 -0.80 7.75", "Pd 0.00 -3.18 1.00 held", "Pd -5.50 -1.59 3.25 held", "Pd -4.11 -2.39 5.49", "Pd -2.74 -3.18 7.76", "Pd -4.13 -0.79 1.00 held", "Pd -2.75 -1.59 3.25 held", "Pd -1.35 -2.39 5.51", "Pd -6.84 -0.79 7.87", "N -7.15 -5.76 9.99", "C -6.90 -4.65 10.93", "C -5.40 -4.39 11.08", "C -5.13 -3.74 12.41", "F -5.66 -4.49 13.43", "F -5.78 -2.50 12.46", "C -3.62 -3.48 12.75", "F -2.89 -4.56 12.35", "F -3.20 -2.41 12.02", "C -3.36 -3.24 14.28", "F -4.23 -2.28 14.71", "F -3.62 -4.40 14.94", "C -1.90 -2.79 14.66", "F -1.02 -3.69 14.13", "F -1.67 -1.57 14.09", "C -1.65 -2.70 16.21", "F -1.89 -3.92 16.76", "F -2.52 -1.79 16.75", "C -0.19 -2.28 16.62", "F 0.17 -1.15 15.95", "F 0.67 -3.28 16.26", "C -0.01 -2.00 18.16", "F -0.50 -0.76 18.44", "F -0.71 -2.91 18.90", "C 1.48 -2.04 18.63", "F 2.26 -1.31 17.81", "F 1.56 -1.53 19.88", "F 1.94 -3.31 18.66", "H -8.15 -6.00 9.99", "H -6.63 -6.59 10.28", "H -7.33 -4.90 11.91", "H -7.43 -3.76 10.53", "H -4.84 -5.34 11.05", "H -4.99 -3.77 10.25"]}, "run_times": ["rev-vdW-DF2 relaxation of a molecule in VASP, with the learned potential PET-MAD-S choosing the steps, 2 runs (34 atoms): 573 to 950 s each on 32 vCPUs (AMD EPYC, Intel Xeon).", "single points of a molecule in VASP, in rev-vdW-DF2, optB88-vdW, BEEF-vdW (34 atoms): 1,063 s on 32 vCPUs (AMD EPYC).", "single points of a molecule in VASP, in r²SCAN+rVV10 (34 atoms): 461 s on 32 vCPUs (AMD EPYC).", "search over packings with the learned potential PET-MAD-S and D3, 3 runs (50 to 58 atoms): 331 to 348 s each on 16 vCPUs (AMD EPYC).", "rev-vdW-DF2 relaxation in VASP, with the learned potential PET-MAD-S choosing the steps, 11 runs (16 to 50 atoms): 495 to 4,309 s each on 16 vCPUs (AMD EPYC, Intel Xeon).", "single points in VASP, in rev-vdW-DF2, optB88-vdW, BEEF-vdW, 7 runs (16 to 50 atoms): 1,532 to 3,965 s each on 16 vCPUs (AMD EPYC, Intel Xeon).", "single points in VASP, in r²SCAN+rVV10, 6 runs (16 to 58 atoms): 4,189 to 6,912 s each on 32 vCPUs (AMD EPYC, Intel Xeon).", "single points in VASP, in rev-vdW-DF2, with spin (50 atoms): 1,660 s on 16 vCPUs (Intel Xeon).", "rev-vdW-DF2 relaxation in VASP, with the learned potential PET-MAD-S choosing the steps, 6 runs (54 to 58 atoms): 1,805 to 3,525 s each on 32 vCPUs (AMD EPYC, Intel Xeon).", "single points in VASP, in rev-vdW-DF2, optB88-vdW, BEEF-vdW, 3 runs (54 to 58 atoms): 2,370 to 5,681 s each on 32 vCPUs (AMD EPYC, Intel Xeon).", "single points in VASP, in rev-vdW-DF2, with spin, 2 runs (54 to 58 atoms): 1,456 to 2,458 s each on 32 vCPUs (AMD EPYC)."]}